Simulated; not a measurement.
{"series": "Light impurities in RuAl, at Al vacancies", "what_changes": "the guest", "about": "These values are gathered from the members' own records, and the series may have further members that aren't given here. A pair of members is compared in the methods that have both. The methods disagree on it if two put it in opposite orders, each by more than any stated margin, and it's otherwise too close to tell if one is within that margin. Signs are counted likewise. A percentage is null where the mean size is within the margin. Agreement between methods doesn't show that they're right.", "quantities": [{"quantity": "the static solution energy from the guest's element, with the removed atom going to its own pure element, in eV", "methods_and_checks": ["Calculated in VASP, in an ideal crystal, at r²SCAN's structures, which began from learned potentials' searches. The other methods are single points. We found no sound measurement for this sort of guest and host, so these values are unchecked."], "members": [{"member": "H", "note": "The guest's element is taken as H₂ gas. That vacancy isn't a plain one: when alone a host atom takes another element's site, and with the guest a host atom takes another element's site.", "r²SCAN": 3.66, "r²SCAN+rVV10": 3.7, "PBEsol": 3.44, "RPBE": 3.5}, {"member": "He", "note": "The guest's element is taken as He gas. That vacancy isn't a plain one: when alone a host atom takes another element's site, and with the guest a host atom takes another element's site.", "r²SCAN": 5.54, "r²SCAN+rVV10": 5.6, "PBEsol": 5.35, "RPBE": 5.26}, {"member": "B", "note": "The guest's element is taken as α-rhombohedral B. That vacancy isn't a plain one: when alone a host atom takes another element's site.", "r²SCAN": 2.23, "r²SCAN+rVV10": 2.19, "PBEsol": 1.97, "RPBE": 2.05}, {"member": "C", "note": "The guest's element is taken as diamond, which is not its standard state. That vacancy isn't a plain one: when alone a host atom takes another element's site.", "r²SCAN": 3.96, "r²SCAN+rVV10": 4.0, "PBEsol": 3.85, "RPBE": 3.65}, {"member": "N", "note": "The guest's element is taken as N₂ gas. That vacancy isn't a plain one: when alone a host atom takes another element's site, and with the guest a host atom takes another element's site.", "r²SCAN": 3.79, "r²SCAN+rVV10": 3.78, "PBEsol": 3.58, "RPBE": 3.95}, {"member": "O", "note": "The guest's element is taken as O₂ gas. That vacancy isn't a plain one: when alone a host atom takes another element's site, and with the guest a host atom takes another element's site.", "r²SCAN": 1.85, "r²SCAN+rVV10": 1.84, "PBEsol": 2.01, "RPBE": 2.23}, {"member": "F", "note": "The guest's element is taken as F₂ gas. That vacancy isn't a plain one: when alone a host atom takes another element's site, and with the guest a host atom takes another element's site.", "r²SCAN": 1.67, "r²SCAN+rVV10": 1.65, "PBEsol": 1.81, "RPBE": 1.9}, {"member": "P", "note": "The guest's element is taken as P₂ gas, which is not its standard state. That vacancy isn't a plain one: when alone a host atom takes another element's site.", "r²SCAN": -1.11, "r²SCAN+rVV10": -1.35, "PBEsol": -1.62, "RPBE": -0.76}, {"member": "S", "note": "The guest's element is taken as S₂ gas, which is not its standard state. That vacancy isn't a plain one: when alone a host atom takes another element's site.", "r²SCAN": 0.83, "r²SCAN+rVV10": 0.59, "PBEsol": 0.19, "RPBE": 1.11}, {"member": "Cl", "note": "The guest's element is taken as Cl₂ gas. That vacancy isn't a plain one: when alone a host atom takes another element's site.", "r²SCAN": 4.33, "r²SCAN+rVV10": 4.12, "PBEsol": 3.82, "RPBE": 4.56}, {"member": "Ar", "note": "The guest's element is taken as Ar gas. That vacancy isn't a plain one: when alone a host atom takes another element's site, and with the guest a host atom takes another element's site. Its own record lists a doubt.", "r²SCAN": 9.71, "r²SCAN+rVV10": 9.6, "PBEsol": 9.25, "RPBE": 9.6}, {"member": "Br", "note": "The guest's element is taken as Br₂ gas, which is not its standard state. That vacancy isn't a plain one: when alone a host atom takes another element's site. Its own record lists a doubt.", "r²SCAN": 4.31, "r²SCAN+rVV10": 4.08, "PBEsol": 3.65, "RPBE": 4.49}, {"member": "I", "note": "The guest's element is taken as I₂ gas, which is not its standard state. In the lowest interstitial at least one of the host's atoms has left its own site, which may take a high barrier. The values assume that such an atom stays near, though it may go off altogether and leave the guest with a vacancy. That vacancy isn't a plain one: when alone a host atom takes another element's site. Its own record lists a doubt.", "r²SCAN": 3.46, "r²SCAN+rVV10": 3.17, "PBEsol": 2.75, "RPBE": 3.67}], "agreement": {"margin": 0.03, "all methods": {"on_each_member's_sign": {"agree": 13, "disagree": 0}, "on_each_pair's_order": {"agree": 71, "disagree": 4, "too_close_to_tell": 3}}, "r²SCAN+rVV10 against r²SCAN": {"on_each_member's_sign": {"agree": 13, "disagree": 0}, "on_each_pair's_order": {"agree": 77, "disagree": 0, "too_close_to_tell": 1}, "mean_difference": -0.0969, "mean_absolute_difference_as_percent_of_the_mean_size": 3.3, "mean_absolute_difference_in_changes_between_members_as_percent_of_their_mean_size": 5.2}, "PBEsol against r²SCAN": {"on_each_member's_sign": {"agree": 13, "disagree": 0}, "on_each_pair's_order": {"agree": 74, "disagree": 2, "too_close_to_tell": 2}, "mean_difference": -0.322, "mean_absolute_difference_as_percent_of_the_mean_size": 10.3, "mean_absolute_difference_in_changes_between_members_as_percent_of_their_mean_size": 11.9}, "RPBE against r²SCAN": {"on_each_member's_sign": {"agree": 13, "disagree": 0}, "on_each_pair's_order": {"agree": 73, "disagree": 3, "too_close_to_tell": 2}, "mean_difference": 0.0754, "mean_absolute_difference_as_percent_of_the_mean_size": 6.6, "mean_absolute_difference_in_changes_between_members_as_percent_of_their_mean_size": 10.0}}}, {"quantity": "the static binding energy of an interstitial guest to the vacancy, positive where they attract, in eV", "methods_and_checks": ["Calculated in VASP, in an ideal crystal, at r²SCAN's structures, which began from learned potentials' searches. The other methods are single points. We found no sound measurement for this sort of guest and host, so these values are unchecked."], "members": [{"member": "H", "note": "That vacancy isn't a plain one: when alone a host atom takes another element's site, and with the guest a host atom takes another element's site.", "r²SCAN": 0.57, "r²SCAN+rVV10": 0.59, "PBEsol": 0.58, "RPBE": 0.55}, {"member": "He", "note": "That vacancy isn't a plain one: when alone a host atom takes another element's site, and with the guest a host atom takes another element's site.", "r²SCAN": 2.99, "r²SCAN+rVV10": 3.03, "PBEsol": 2.94, "RPBE": 2.99}, {"member": "B", "note": "That vacancy isn't a plain one: when alone a host atom takes another element's site.", "r²SCAN": 2.51, "r²SCAN+rVV10": 2.67, "PBEsol": 2.76, "RPBE": 2.34}, {"member": "C", "note": "That vacancy isn't a plain one: when alone a host atom takes another element's site.", "r²SCAN": 1.09, "r²SCAN+rVV10": 1.17, "PBEsol": 1.17, "RPBE": 1.08}, {"member": "N", "note": "That vacancy isn't a plain one: when alone a host atom takes another element's site, and with the guest a host atom takes another element's site.", "r²SCAN": 0.54, "r²SCAN+rVV10": 0.51, "PBEsol": 0.61, "RPBE": 0.61}, {"member": "O", "note": "That vacancy isn't a plain one: when alone a host atom takes another element's site, and with the guest a host atom takes another element's site.", "PBEsol": 1.02}, {"member": "F", "note": "That vacancy isn't a plain one: when alone a host atom takes another element's site, and with the guest a host atom takes another element's site.", "r²SCAN": 3.09, "r²SCAN+rVV10": 3.18, "PBEsol": 3.21, "RPBE": 3.0}, {"member": "P", "note": "That vacancy isn't a plain one: when alone a host atom takes another element's site.", "r²SCAN": 6.82, "r²SCAN+rVV10": 7.05, "PBEsol": 7.05, "RPBE": 6.32}, {"member": "S", "note": "That vacancy isn't a plain one: when alone a host atom takes another element's site.", "r²SCAN": 5.24, "r²SCAN+rVV10": 5.45, "PBEsol": 5.48, "RPBE": 4.8}, {"member": "Cl", "note": "That vacancy isn't a plain one: when alone a host atom takes another element's site.", "r²SCAN": 4.17, "r²SCAN+rVV10": 4.35, "PBEsol": 4.41, "RPBE": 3.94}, {"member": "Ar", "note": "That vacancy isn't a plain one: when alone a host atom takes another element's site, and with the guest a host atom takes another element's site. Its own record lists a doubt.", "r²SCAN": 5.81, "r²SCAN+rVV10": 5.94, "PBEsol": 5.8, "RPBE": 5.57}, {"member": "Br", "note": "That vacancy isn't a plain one: when alone a host atom takes another element's site. Its own record lists a doubt.", "r²SCAN": 6.5, "r²SCAN+rVV10": 6.73, "PBEsol": 6.73, "RPBE": 6.04}, {"member": "I", "note": "In the lowest interstitial at least one of the host's atoms has left its own site, which may take a high barrier. The values assume that such an atom stays near, though it may go off altogether and leave the guest with a vacancy. That vacancy isn't a plain one: when alone a host atom takes another element's site. Its own record lists a doubt.", "r²SCAN": 8.76, "r²SCAN+rVV10": 8.96, "PBEsol": 8.82, "RPBE": 8.18}]}]}